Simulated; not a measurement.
{"formula": "La2Pt4P3", "space_group": "I-4m2", "property": "Bader charges", "method": {"name": "r²SCAN, with Bader's analysis of the density", "program": "our DFT code", "known_error": "In our tests on over 100 crystals, our DFT code's and VASP's mean charges of an element differed by 0.01 e in the median, and by about 0.3 e at most, in perchlorates, where our DFT code's match a calculation with all the electrons."}, "notes": ["Sites are numbered by element in the order of the structure's list, and are given only where an element's atoms differ by 0.05 e or more.", "A Bader charge is not an oxidation state: in a salt it's usually smaller, and in an alloy it also counts how the atoms share the space.", "Our own script averages the atoms' charges, and gives any maximum of the density on a bond between two like atoms of a non-metal or metalloid to those atoms.", "Electrons between the atoms, as in an electride, count as an atom's unless the density has a maximum there.", "The values leave out spin–orbit coupling."], "structure": {"cell": {"a": 4.203, "c": 19.248}, "sites": [["La", "4e", 0, 0, 0.1283], ["Pt", "4e", 0, 0, 0.3046], ["Pt", "4f", 0, 0.5, 0.5002], ["P", "2c", 0, 0.5, 0.25], ["P", "4e", 0, 0, 0.4278]], "relaxed_in": "r²SCAN", "starting_structure": "a guess, made by putting other elements into another crystal's structure, and relaxing or resizing it with learned potentials"}, "values": {"mean_charges_e": {"La": 1.7, "Pt": -0.61, "P": -0.31}, "charges_of_unlike_sites_e": {"Pt1": -0.75, "Pt2": -0.47}, "mean_basin_volumes_Å3": {"La": 19.7, "Pt": 21.2, "P": 15.2}}, "ground_state": {"method": "r²SCAN", "program": "our DFT code", "energy_above_hull_meV_per_atom": 0, "magnetic_order": "none"}, "run_times": {"this_property": ["Our DFT code, r²SCAN single point with Bader charges (9 atoms, 576 k-points): 38 s on 4 vCPUs (AMD EPYC)."]}}